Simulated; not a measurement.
{"formula": "RbNbS6", "space_group": "Cc", "property": "band gap", "method": {"name": "HSE06, without phonons or spin–orbit coupling, but for the values that name the coupling", "program": "dft", "known_error": "In our tests on 150 semiconductors to which it gave 1 to 4 eV, HSE06 missed the measured gap by 0.3 eV on average, and was up to about 1 eV too narrow in ionic ones."}, "notes": ["HSE06's band edges were sought on its k-mesh, at points where the ground state's bands lie at or near their edges, and where its own levels pointed to a narrower gap. So a place that symmetry doesn't fix is usually taken from those bands, and is only rough.", "Coordinates of k are in the reciprocal axes of the conventional cell."], "structure": {"cell": {"a": 8.081, "b": 13.793, "c": 7.207, "beta": 90.47}, "sites": [["Rb", "4a", 0, 0.1675, 0], ["Nb", "4a", 0.0082, 0.4847, 0.7182], ["S", "4a", 0.0947, 0.3149, 0.6257], ["S", "4a", 0.1942, 0.3731, 0.1703], ["S", "4a", 0.2086, 0.0309, 0.3122], ["S", "4a", 0.2426, 0.4754, 0.9698], ["S", "4a", 0.3694, 0.1021, 0.4864], ["S", "4a", 0.4143, 0.1252, 0.9582]], "relaxed_in": "r²SCAN+rVV10", "starting_structure": "a guess, made by putting other elements into another crystal's structure, and relaxing or resizing it with learned potentials"}, "values": {"band_gap_eV": 2.65, "gap_type": "indirect", "valence_top_at": "near k = (0.47, 0.01, −0.13)", "conduction_bottom_at": "near k = (0.08, 0, −0.21)", "least_direct_gap_eV": 2.71, "least_direct_gap_at": "zone-boundary point k = (0.5, 0.5, 0)", "band_gap_with_spin_orbit_eV": 2.63}, "ground_state": {"method": "r²SCAN+rVV10", "program": "dft", "energy_above_hull_meV_per_atom": 0, "band_gap_eV": 1.97, "magnetic_order": "none"}, "notes_on_the_results": {"notes": ["The gap with spin–orbit coupling is HSE06's, less the 0.02 eV that the coupling takes from the gap in r²SCAN on this structure."]}, "run_times": {"this_property": ["HSE06 single point with band energies (16 atoms, 36 k-points, bands at 7 k-points): 50 s on 16 vCPUs (Intel Xeon).", "r²SCAN single point (16 atoms, 36 k-points): 19 s on 4 vCPUs (Intel Xeon).", "r²SCAN single point (16 atoms, 90 k-points): 18 s on 16 vCPUs (Intel Xeon).", "r²SCAN single point with band energies, 3 runs (16 atoms, 36 k-points): from 18 s (bands at 45 k-points) to 23 s (bands at 58 k-points) on 16 vCPUs (Intel Xeon), summing to 62 s.", "r²SCAN+SOC single point with band energies (16 atoms, 36 k-points, with a search for the band edges over many further k-points): 88 s on 16 vCPUs (AMD EPYC).", "Together these used 59 vCPU-minutes.", "Of these, the runs added for a study of the band edges with spin–orbit coupling (methods run: r²SCAN, r²SCAN+SOC) used 46 vCPU-minutes.", "A calculation may also rest on runs that weren't added for it."]}}